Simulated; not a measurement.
{"title": "Re dissolved in Ti₂AlN", "series": ["Guests in Ti₂AlN, between the sites", "Guests in Ti₂AlN, on the Al site", "Guests in Ti₂AlN, on the Ti site", "Re in conducting nitrides, between the sites", "Re in conducting nitrides, on a metal's site"], "method": "Plane-wave PAW DFT in our DFT code, in a neutral periodic cell of the ideal crystal, of fixed size, at 0 K, with no zero-point energy or spin–orbit coupling. The learned potential PET-OMat-S 1.0 proposed starting structures, and gives none of the values. r²SCAN relaxed them with quicker settings: a 2×2×2 k-mesh, a smearing of 0.2 eV, coarser grids, larger cores for a host's late metals, and plane waves that fade out around 390 eV. r²SCAN's energies are single points at those structures, on a 6×6×5 mesh (interpolated from a coarser one) with that cutoff at 510 eV and a search for lower electronic and magnetic states, and are extrapolated from a smearing of 0.1 eV to none. PBEsol, RPBE and optB86b-vdW gave single points on the coarse mesh, with spin only where r²SCAN has moments and with those structures stretched to each one's own lattice, and take r²SCAN's correction for the mesh.", "definitions": "A solution energy is that of putting one guest atom in the crystal, and is positive where that costs energy. The guest comes from hexagonal close-packed Re. A removed host atom joins its own pure element (hexagonal close-packed Ti; face-centred cubic Al; N₂ gas), so energies for different sites aren't for one equilibrium. A relaxation volume is by how much the defect would swell the crystal at a fixed shape (which the bulk modulus also assumes), from the cell's pressure. The strain energy is roughly what that swelling would take off the solution energy, and hasn't been taken off.", "known_errors": "These solution energies haven't been checked against measurements. In tests, a final mesh 1.6 times as dense moved 9 solution energies by 0.03 eV on average (0.9% of their size, and 0.06 eV at most). Cells of twice the size moved 15 solution energies by 0.05 eV on average (1.4% of their size, and 0.19 eV at most). VASP in our DFT code's place moved 9 solution energies by 0.01 eV on average (0.3% of their size, and 0.03 eV at most).", "host": {"name": "Ti₂AlN", "structure": "layered MAX phase", "space_group": "P6_3/mmc (194)", "r²SCAN lattice constants, Å": [2.977, 2.977, 13.621], "r²SCAN bulk modulus, GPa": 167, "supercell": "128 sites, at least 11.91 Å from their images", "formation energy, eV per atom": {"r²SCAN": -1.3, "PBEsol": -1.29, "RPBE": -1.07, "optB86b-vdW": -1.28}, "r²SCAN mean Bader charges, e": {"Ti": 1.36, "Al": -0.84, "N": -1.88}}, "sites": {"on the Ti site": {"solution energy, eV": {"against pure Ti": {"r²SCAN": 2.33, "PBEsol": 2.29, "RPBE": 2.26, "optB86b-vdW": 2.29}}, "agreement": "r²SCAN, PBEsol, RPBE and optB86b-vdW put it from 2.26 to 2.33 eV, a spread of 3% of r²SCAN's value.", "in r²SCAN": {"guest's nearest atoms' distances, Å": {"N": [2.16, 2.16, 2.16], "Al": [2.71, 2.71, 2.71]}, "guest's Bader charge, e": -1.44, "guest's Bader volume, Å³": 24.5, "guest's moment, μB": 0.0, "relaxation volume, Å³": -3.8, "those distances in the perfect crystal, Å": {"N": [2.08, 2.08, 2.08]}, "guest's distance from the site, Å": 0.1, "largest move of a host atom, Å": 0.04, "strain energy of the fixed cell, eV": 0.0, "atoms around the guest (x y z from it, Å)": "N -0.01 1.73 1.29; N 1.50 -0.87 1.29; N -1.50 -0.87 1.29; Al 1.45 0.84 -2.12; Al 0.00 -1.68 -2.12; Al -1.46 0.84 -2.12; Ti 1.48 2.56 0.10; Ti 2.95 0.00 0.10; Ti -1.48 2.56 0.09; Ti 1.48 -2.56 0.09; Ti -1.48 -2.56 0.10; Ti -2.96 0.00 0.10; Ti 1.47 0.85 2.43; Ti -1.49 0.85 2.43; Ti -0.01 -1.72 2.43"}}, "on the Al site": {"solution energy, eV": {"against pure Al": {"r²SCAN": 1.03, "PBEsol": 1.25, "RPBE": 1.14, "optB86b-vdW": 1.18}}, "agreement": "r²SCAN, PBEsol, RPBE and optB86b-vdW put it from 1.03 to 1.25 eV, a spread of 21% of r²SCAN's value.", "in r²SCAN": {"guest's nearest atoms' distances, Å": {"Ti": [2.79, 2.79, 2.8, 2.8, 2.8, 2.8], "Al": [2.91, 2.91, 2.91, 2.91, 2.91, 2.92]}, "guest's Bader charge, e": -2.86, "guest's Bader volume, Å³": 30.8, "guest's moment, μB": 0.0, "relaxation volume, Å³": -2.0, "those distances in the perfect crystal, Å": {"Ti": [2.82, 2.82, 2.82, 2.82, 2.82, 2.82], "Al": [2.98, 2.98, 2.98, 2.98, 2.98, 2.98]}, "guest's distance from the site, Å": 0.01, "largest move of a host atom, Å": 0.07, "strain energy of the fixed cell, eV": 0.0, "atoms around the guest (x y z from it, Å)": "Ti 1.46 -0.85 -2.23; Ti 0.00 1.69 -2.23; Ti -1.47 -0.85 -2.23; Ti 1.46 -0.85 2.23; Ti 0.00 1.69 2.23; Ti -1.47 -0.85 2.23; Al 1.45 -2.52 0.00; Al -1.46 2.51 0.00; Al 1.46 2.52 0.00; Al 2.91 0.01 0.00; Al -1.46 -2.52 0.00; Al -2.92 0.00 0.00"}}, "added, as an interstitial": {"solution energy, eV": {"r²SCAN": 2.66, "PBEsol": 2.92, "RPBE": 2.69, "optB86b-vdW": 2.73}, "agreement": "r²SCAN, PBEsol, RPBE and optB86b-vdW put it from 2.66 to 2.92 eV, a spread of 10% of r²SCAN's value.", "in r²SCAN": {"form": "The guest lies off the sites, 0.92 Å from the nearest. Empty or shared site: Al (0.9 Å from the guest). An atom of Al (2.3 Å from the guest) lies off the sites, 2.33 Å from an atom of Al.", "guest's nearest atoms' distances, Å": {"Al": [2.33, 2.43, 2.56, 2.76], "Ti": [2.59, 2.59, 2.76, 2.77]}, "guest's moment, μB": 0.0, "relaxation volume, Å³": 13.1, "atoms around the guest (x y z from it, Å)": "Al 2.27 -0.52 0.00; Al -2.41 0.32 0.00; Al -0.64 -2.48 0.00; Ti -0.63 1.12 2.25; Ti -0.63 1.12 -2.25; Al -0.56 2.70 0.00; Ti 0.87 -1.46 2.18; Ti 0.87 -1.46 -2.19; Ti -2.07 -1.43 2.21; Ti -2.07 -1.43 -2.21; Ti 2.36 1.11 2.20; Ti 2.36 1.11 -2.20", "strain energy of the fixed cell, eV": 0.05}}}, "run_times": ["r²SCAN relaxation of the perfect supercell, in our DFT code (128 atoms): 70 s on 16 vCPUs (AMD EPYC).", "r²SCAN single points at the full cutoff, on the fine mesh with a search for lower electronic states, and on the coarse mesh, in our DFT code (128 atoms): 373 s on 32 vCPUs (AMD EPYC).", "single points in PBEsol, RPBE, optB86b-vdW, in our DFT code (128 atoms): 147 s on 8 vCPUs (AMD EPYC).", "relaxations of a reference crystal or molecule in each functional, in our DFT code, 10 runs (1 to 8 atoms): 6 to 39 s each on 8 vCPUs (AMD EPYC, Intel Xeon).", "a search for single sites' forms with the learned potential PET-OMat-S 1.0, which only proposes structures, 2 runs (128 atoms): 45 to 58 s each on 4 vCPUs (Intel Xeon).", "r²SCAN relaxations of one site, in our DFT code, 2 runs (128 atoms): 282 to 417 s each on 8 vCPUs (AMD EPYC 9755).", "r²SCAN single points at the full cutoff, on the fine mesh with a search for lower electronic states, and on the coarse mesh, in our DFT code, 7 runs (128 to 129 atoms): 36 to 51 s each on one H100.", "single points in PBEsol, RPBE, optB86b-vdW, in our DFT code, 3 runs (128 to 129 atoms): 11 to 38 s each on one H100.", "a search for forms and paths with the learned potential PET-OMat-S 1.0, which only proposes structures, 2 runs (129 atoms): 1,429 to 1,784 s each on 8 vCPUs (AMD EPYC).", "a stretch of the search for the lowest path, which is many r²SCAN relaxations and elastic bands, in our DFT code, 2 runs (129 atoms): 482 to 910 s each on one H100."]}